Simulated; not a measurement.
{"reaction": "BBr3 + HN(CH3)2 → BBr2N(CH3)2 + HBr", "what": "Protolysis in the gas: the N(CH3)2 of HN(CH3)2 takes the place of Br on B, and that leaves with its H.", "about": "One reaction of two uncharged molecules in the gas. The first is a precursor for atomic layer or chemical vapour deposition, a fragment of one or the product of its earlier exchanges, and the other a co-reactant, etchant, by-product or radical that it may meet. Such reactions run where doses overlap, and are only analogues of those on a surface. The reaction was listed by rule, so the same pair may react faster in another way, and its molecules may never have been made. Each is taken as a monomer, though some, such as BH3 and many of Al's, dimerise. Formulas show which atoms are joined, and no multiple bonds.", "method": {"program": "PySCF 2.15.1, in Gaussian basis sets with density fitting. Elements beyond Kr have scalar-relativistic core potentials, and lighter ones no relativity.", "search": "The learned potential OrbMol-v2 searched each molecule's shapes, conformers and spins. It sought the path from random guesses with the bonds half made, and by drawing the free molecules together, and followed each saddle down on both sides. Isomers of one complex are taken to interconvert freely.", "structures": "The lowest few forms of each molecule and the lowest path's saddles were relaxed in ωB97X-D3(BJ), in def2-TZVP with def2-SVP on C and H. So were that path's intermediates, and the reactants' complex and the deepest one where the potential binds them by over 34 kJ/mol, in one whole spin. That functional also gave the harmonic vibrations (by finite differences), the dipoles, the Mayer bond orders and the Hirshfeld charges, whose free atoms are spherical, spin-restricted Hartree–Fock ones.", "energies": "Single points on those structures in def2-TZVPD, with no counterpoise correction. ωB97M-V is the main method, and each molecule has the spin that is lowest in it. Open shells are unrestricted, and so is a singlet saddle, pair's complex or molecule with a partly filled d shell, where ωB97X-D3(BJ) finds that lower. Those states were tested for stability only in that functional, from which the others start. The d⁰ molecules of Cr, Ru and Os were tested too, unless a doubt says otherwise, but are taken as open shells only where all four functionals prefer that by 8 kJ/mol or more, since exact exchange favours it. Other singlet molecules are restricted and untested. r²SCAN has no exact exchange, and usually puts barriers too low. Spin–orbit coupling is left out, but for the levels of free O, OH and halogen atoms, which are from separate first-order PBE0 runs in our DFT code.", "CCSD(T)": "On restricted Hartree–Fock orbitals with a frozen core, in def2-TZVPP, plus MP2's change on going to def2-QZVPP. It isn't extrapolated to a complete basis. Transition metals' outer s and p shells, and the d shells of Ga to Br and In to I, are correlated in these valence bases with no counterpoise correction, which overbinds their saddles and complexes (by up to 26 kJ/mol, or 39%, in a few tests in MP2).", "thermal_terms": "Ideal gases at 1 bar, of rigid rotors with unscaled harmonic vibrations, each in one conformer. The entropy of modes under about 100 cm⁻¹ is damped by Grimme's formula. All the methods share these terms.", "rates": "Transition-state theory from the free reactants over each saddle, with Eckart's tunnelling. That is in series with their meeting, as hard spheres 5 Å across, and with the products' parting, by detailed balance with such a meeting (or for a single product, with its falling apart at kT/h). They're forward rates, in the limit of high pressure, with any complex in a steady state. An error of 10 kJ/mol changes one eightfold at 300 °C. The shared entropies' error can be tenfold too, and isn't in the spread."}, "known_errors": ["Against measurements on small molecules, ωB97M-V missed three of our five marks. Its reaction enthalpies are off by 7 kJ/mol on average (8%) in 27 cases with no transition metal, which passed, and by 20 (24%) in 14 with one, which missed. Its 16 rates of abstraction are off threefold on average, which passed. Its 12 other rates are off twentyfold, and their changes between like cases by 106%, which missed. The worst are its only two of transition metals: Ti(NMe2)4 with NH3 is ten million times too slow, for no known reason, and Fe(CO)4 with H2, which changes spin, 20,000 times too fast. Its 20 activation energies are off by 7 kJ/mol (42%), which missed. In that order CCSD(T), which lacks that Ti case, is off by 6%, 16%, elevenfold, eightfold and 21%. Four more cases have no calculated rate. Nearly all the rates are of silanes and germanes, and none is of Mo, W, Ru, Rh or Ir, nor of an exchange between centres, a silylation, an addition to an oxo or a transfer of O.", "In 47 random cases with a rate, most of them small, a separate search from other random starts gave one over ten times higher in 1 (2%), by 300,000 times, and over ten times lower in 2.", "DFT refines only the potential's lowest saddle for a stage, unless that fails. "], "molecules": {"BBr3": {"spin": "singlet", "reacting_bonds": ["B–Br 1.89 Å, order 1.38"], "charges_e": ["B +0.09"], "dipole_D": 0.0, "symmetry_number": 6}, "HN(CH3)2": {"spin": "singlet", "reacting_bonds": ["H–N 1.01 Å, order 0.98"], "dipole_D": 1.07, "symmetry_number": 1}, "BBr2N(CH3)2": {"spin": "singlet", "reacting_bonds": ["B–N 1.39 Å, order 1.54"], "charges_e": ["B +0.12"], "dipole_D": 3.42, "symmetry_number": 2}, "HBr": {"spin": "singlet", "reacting_bonds": ["H–Br 1.42 Å, order 0.99"], "dipole_D": 0.95, "symmetry_number": 1}}, "reaction_enthalpy_at_298_K_kJ_mol": {"ωB97M-V": -83.6, "PW6B95-D3(BJ)": -79.8, "PBE0-D3(BJ)": -78.4, "r²SCAN-D4": -76.9, "CCSD(T)": -83.7, "range": "6.8 kJ/mol, 8% of their mean size", "signs": "agree"}, "of_which_zero_point_kJ_mol": -8.1, "reaction_entropy_at_298_K_J_mol_K": -20.1, "ωB97M-V_reaction_free_energy_at_1_bar_kJ_mol": {"100 °C": -75.9, "200 °C": -73.8, "300 °C": -71.8, "400 °C": -69.8}, "paths": [{"whole_spin": "singlet", "tries": 192, "path": "The lowest found. A lower one may exist.", "stages": [{"saddle_between": "the reactants' complex and the products' complex, by descents in DFT", "imaginary_mode_cm-1": "252i", "enthalpy_over_the_free_reactants_at_298_K_kJ_mol": {"ωB97M-V": -29.0, "PW6B95-D3(BJ)": -21.7, "PBE0-D3(BJ)": -34.2, "r²SCAN-D4": -34.8, "CCSD(T)": -29.4, "range": "13.1 kJ/mol, 44% of their mean size", "signs": "agree"}, "of_which_zero_point_kJ_mol": -0.3, "entropy_at_298_K_J_mol_K": -169.7, "parting": ["B–Br 3.00 Å, order 0.25", "H–N 1.14 Å, order 0.58"], "forming": ["B–N 1.51 Å, order 1.01", "H–Br 1.85 Å, order 0.48"], "charge_on_the_first_reactants_atoms_e": -0.33, "structure_Å": "Br 0.00 0.00 0.00; B 1.65 -0.86 0.35; Br 2.00 -2.54 -0.44; Br 3.63 0.94 -1.03; C 3.51 -1.27 2.04; H 2.96 -2.02 2.63; H 4.10 -1.77 1.26; H 4.19 -0.71 2.70; N 2.58 -0.31 1.41; H 3.18 0.30 0.65; C 2.00 0.66 2.37; H 2.81 1.05 3.00; H 1.24 0.17 3.00; H 1.54 1.48 1.82"}], "lowest_complexes_found": [{"what": "the reactants' complex", "enthalpy_over_the_free_reactants_at_298_K_kJ_mol": {"ωB97M-V": -146.6, "PW6B95-D3(BJ)": -135.1, "PBE0-D3(BJ)": -145.2, "r²SCAN-D4": -135.4, "range": "11.5 kJ/mol, 8% of their mean size", "signs": "agree"}, "entropy_at_298_K_J_mol_K": -176.4, "parting": ["B–Br 2.00 Å, order 1.16", "H–N 1.02 Å, order 0.92"], "forming": ["B–N 1.62 Å, order 0.85", "H–Br 2.92 Å, order 0.00"], "charge_on_the_first_reactants_atoms_e": -0.4}]}], "rates": {"°C": [100, 200, 300, 400], "log10_rate_constant_cm3_per_molecule_and_s": {"ωB97M-V": [-11.3, -12.1, -12.5, -12.8], "PW6B95-D3(BJ)": [-12.3, -12.9, -13.2, -13.4], "PBE0-D3(BJ)": [-10.6, -11.5, -12.1, -12.4], "r²SCAN-D4": [-10.5, -11.4, -12.0, -12.4], "CCSD(T)": [-11.3, -12.0, -12.5, -12.8], "range": [1.8, 1.5, 1.2, 1.0]}, "ωB97M-V_log10_chance_per_collision": [-1.9, -2.7, -3.2, -3.5], "ωB97M-V_limited_at_300_°C_by": "a saddle", "ωB97M-V_tunnelling_factor_at_the_highest_saddle": [1.0, 1.0, 1.0, 1.0]}, "doubts": ["Some of these results are doubtful; see the notes after them."], "notes_on_the_results": {"doubts": ["Its highest saddle lies below the free reactants in electronic energy, where transition-state theory overstates the rate. No barrier was sought on the way into the complex before it."]}, "run_times": ["search over shapes, conformers and spins, with the learned potential OrbMol-v2, 4 runs (2 to 12 atoms): 14 to 25 s each on 4 vCPUs (AMD EPYC).", "ωB97X-D3(BJ) relaxations and vibrations, and single points in four functionals, in PySCF, 2 runs (4 to 12 atoms): 130 to 494 s each on 8 vCPUs (AMD EPYC, Intel Xeon).", "ωB97X-D3(BJ) relaxations and vibrations, and single points in four functionals, in PySCF, 2 runs (2 to 10 atoms): 10 to 95 s each on 4 vCPUs (AMD EPYC).", "search for a reaction's path, with the learned potential OrbMol-v2, 2 runs (14 atoms): 263 to 503 s each on 16 vCPUs (AMD EPYC).", "ωB97X-D3(BJ) saddle search and vibrations, and single points in four functionals, in PySCF (14 atoms): 3,151 s on 8 vCPUs (Intel Xeon).", "ωB97X-D3(BJ) relaxation of a complex, its vibrations, and single points in four functionals, in PySCF (14 atoms): 1,351 s on 8 vCPUs (AMD EPYC).", "CCSD(T) in a triple-zeta basis, and MP2 in that and a quadruple-zeta one, in PySCF (14 atoms): 2,700 s on 32 vCPUs (Intel Xeon).", "CCSD(T) in a triple-zeta basis, and MP2 in that and a quadruple-zeta one, in PySCF (4 atoms): 186 s on 8 vCPUs (AMD EPYC).", "CCSD(T) in a triple-zeta basis, and MP2 in that and a quadruple-zeta one, in PySCF, 2 runs (2 to 10 atoms): 6 to 91 s each on 4 vCPUs (AMD EPYC).", "CCSD(T) in a triple-zeta basis, and MP2 in that and a quadruple-zeta one, in PySCF (12 atoms): 1,347 s on 16 vCPUs (Intel Xeon)."]}